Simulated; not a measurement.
{"property": "local vibrational modes of a defect", "host": "α-Al₂O₃", "formula": "Al2O3", "defect": "C on a site of Al paired with an interstitial O", "symbol": "C_Al–O_i", "charge": "+2", "space_group_of_the_host": "R-3c", "series": ["Local modes of C on a site of Al paired with another defect, in α-Al₂O₃", "Local modes of C_Al–O_i in α-Al₂O₃, by charge", "Local modes of C_Al–O_i(+2) across hosts"], "method": "Every value is calculated by DFT, and not measured, in the plane-wave PAW program VASP 6.6.1, and is in the meta-GGA r²SCAN unless it's under another method's name. The cell has 80 sites, on the lattice of r²SCAN in our DFT code, with one mean-value k-point, a cutoff of 500 eV and the PAW files Al, C_GW_new and O_GW_new. Its charge has a uniform background, and its forces no correction for that. Each run began with a rough one in PBEsol, from neutral atoms, whose mismatch in charge can set off a BRMIX warning there. The form and spin that it starts from were the lowest at this charge in HSE06, in a search of many sites, shapes and spins in our DFT code, on an earlier build, in which this charge is stable for some Fermi levels. That leaves out states whose carrier spreads into the host's bands. Such a search misses a lower form in about 4% of cases. r²SCAN relaxed that start, and moved each light atom (C#2 and O#1) by ±0.02 Å along three axes. The other force constants began as the perfect supercell's in r²SCAN, with guessed springs for new bonds. Those that a local mode needs were then calculated, by further moves along it, until at least 95% of it lay along calculated moves. That analysis is by our own code. To compare methods, the screened hybrid HSE06 and the GGAs PBEsol and RPBE were each set to relax the defect in that cell, and to move it there along the highest of those modes, up to three (only the highest of a degenerate set), allowing for a small change in their shape. As a check, r²SCAN did the same in a larger cell, of 190 sites. All keep that one lattice. Each method's own would change its values. There is no dispersion term, spin–orbit coupling, temperature or zero-point expansion of the lattice.", "lab_check": "For modes of heavier atoms, r²SCAN passed a check against 45 measured lines in semiconductors, with none in an oxide. It found no mode for one. Its harmonic values of the rest were 2.0% off on average and 9% at worst, and its changes between defects in one host were 8% off, with the right sign in 269 of the 270 that were over 3%. HSE06 was about 2% off, and PBEsol and RPBE 3 to 4% too low. Over both H and heavier atoms, 45 isotope shifts were 4.6% off. Most of the measured lines were read in abstracts, reviews and tables, and no mode in a gap of the host's bands was among them.", "known_error": "In 95 defects in oxides, nitrides and other crystals with wide gaps, a cell of about twice this size changed local modes by 0.5% on average and 2.6% at most, but for one that relaxed otherwise. A 2×2×2 k-mesh changed those of about 120 defects by 0.2% on average and 3% at most. Harder PAW files at 950 eV changed 115 defects' modes by 0.5% on average and 7% at most. Moving every atom changed three defects' by at most 0.2%. A mode near a band's edge can count as local in one cell and not in another, and one can be missed if it's weakly localised, above all in a gap, or if it lies mostly on a displaced neighbour. Under 1,000 cm⁻¹ HSE06's values, which come from its forces, are now and then rough. ", "definitions": "A local mode here lies outside the perfect crystal's phonon bands (over 1% above their top, or in a gap and 2.5% clear of them), and has at least 30% of its kinetic energy on the light atoms and their neighbours. The defect's other atoms may have modes of their own, which are given apart, and only where they were calculated and lie over 2% above the bands. The point group is that of the atoms within about 3 Å of the defect, to 0.05 Å. Modes that it makes degenerate are given as one, at their mean, since the cell's shape and its k-points can split them, and can lower the point group too. Wavenumbers are harmonic unless they're called anharmonic, and are for each element's commonest isotope. Whether a mode shows in infrared absorption or Raman scattering isn't calculated. A light atom's force constants and own wavenumbers are with every other atom held, along its three principal axes, and aren't lines of a spectrum. Its quartiles are those of the wavenumbers among which its kinetic energy along that axis is shared once all atoms move. Inside the host's bands these are rough, since they rest mostly on the perfect crystal's force constants, and are no sharp lines. A small v is a vacancy.", "notes": ["PBEsol has no value for a mode that may mix strongly with others in that method, or that it found unstable.", "RPBE has no value for a mode that may mix strongly with others in that method, or that it found unstable."], "structure_in_r²SCAN": {"shape": "One O lies 0.81 Å from a 6-fold site of Al, with 1 C at 1.43 Å and 1 O at 1.43 Å. One C lies 0.84 Å from a 6-fold site of Al, with 4 O at 1.37 to 1.43 Å. Those two atoms are 1.43 Å apart.", "point_group": "C1", "atoms_Å": {"O#1": "0.000 0.000 0.000", "C#2": "1.050 -0.106 -0.966", "O#3": "2.126 -0.228 -0.124", "O#4": "1.066 0.974 -1.849", "O#5": "1.052 -1.238 -1.785", "O#6": "-0.568 1.307 0.064", "O#7": "-0.805 -1.893 0.114"}, "largest_force_left_eV/Å": 0.008}, "electrons_in_r²SCAN": {"net_spin_μB": 1, "moments_in_the_atoms'_spheres_μB": {"O#1": 0.14, "O#7": 0.6}, "least_gap_within_one_spin_at_the_k_point_eV": 1.21, "energies_of_other_net_spins_above_it_unrelaxed_eV": {"3 μB": 4.18}}, "top_of_the_host's_phonon_bands_in_r²SCAN": "877 cm⁻¹, from the force constants of a perfect cell of 190 sites. Those lack the long-range field of the longest longitudinal optical waves, which may lie higher, or in a gap. Without that field a gap among the optical bands can also close, and a mode in it then isn't listed.", "local_modes": [{"r²SCAN_wavenumber_cm⁻¹": 1151, "degeneracy": 1, "lies": "31% above the host's phonon bands", "shares_of_its_kinetic_energy": {"C#2": 0.72, "O#3": 0.13, "O#4": 0.04, "O#1": 0.02}, "moves_for_a_longest_of_1": {"O#1": "-0.07 -0.08 0.10", "C#2": "-0.55 0.58 -0.60", "O#3": "0.30 -0.10 0.20", "O#4": "0.07 -0.16 0.09", "O#5": "0.08 -0.09 0.06"}, "changes_of_bonds_with_those_moves": {"C#2–O#3": 1.22, "C#2–O#4": -1.0, "C#2–O#5": 0.16}, "direction_of_C#2's_move": "53° from the c axis", "isotopes_in_r²SCAN": [{"change": "¹³C in place of ¹²C at C#2", "wavenumber_cm⁻¹": 1119, "shift_cm⁻¹": -32.2}, {"change": "¹⁸O in place of ¹⁶O at O#1", "wavenumber_cm⁻¹": 1150, "shift_cm⁻¹": -1.2}, {"change": "¹⁸O in place of ¹⁶O at O#3", "wavenumber_cm⁻¹": 1144, "shift_cm⁻¹": -7.4}], "by_method_cm⁻¹": {"r²SCAN": 1151, "HSE06": 1195, "PBEsol": 1142, "RPBE": 1133, "r²SCAN in the larger cell": 1153}, "methods'_range_as_%_of_their_mean": 5.4}, {"r²SCAN_wavenumber_cm⁻¹": 1101, "degeneracy": 1, "lies": "26% above the host's phonon bands", "shares_of_its_kinetic_energy": {"C#2": 0.7, "O#3": 0.12, "O#4": 0.05, "O#5": 0.04, "O#1": 0.04}, "moves_for_a_longest_of_1": {"O#1": "-0.05 -0.18 0.06", "C#2": "0.48 0.84 0.28", "O#3": "-0.26 -0.16 -0.19", "O#4": "-0.05 -0.22 0.01", "O#5": "-0.07 -0.19 -0.07", "O#6": "0.01 0.04 -0.05"}, "changes_of_bonds_with_those_moves": {"C#2–O#3": -0.77, "C#2–O#4": -0.66, "C#2–O#5": 1.03, "O#1–C#2": 0.17, "O#1–O#6": 0.17}, "direction_of_C#2's_move": "74° from the c axis", "isotopes_in_r²SCAN": [{"change": "¹³C in place of ¹²C at C#2", "wavenumber_cm⁻¹": 1071, "shift_cm⁻¹": -29.7}, {"change": "¹⁸O in place of ¹⁶O at O#1", "wavenumber_cm⁻¹": 1099, "shift_cm⁻¹": -2.0}, {"change": "¹⁸O in place of ¹⁶O at O#3", "wavenumber_cm⁻¹": 1094, "shift_cm⁻¹": -7.3}], "by_method_cm⁻¹": {"r²SCAN": 1101, "HSE06": 1149, "PBEsol": 1089, "RPBE": 1074, "r²SCAN in the larger cell": 1106}, "methods'_range_as_%_of_their_mean": 6.8}, {"r²SCAN_wavenumber_cm⁻¹": 1025, "degeneracy": 1, "lies": "17% above the host's phonon bands", "motion": "It's shared by O#1 and C#2.", "shares_of_its_kinetic_energy": {"C#2": 0.6, "O#1": 0.2, "O#4": 0.04, "O#6": 0.03}, "moves_for_a_longest_of_1": {"O#1": "-0.39 0.25 0.18", "C#2": "0.73 -0.12 -0.67", "O#3": "0.01 0.02 0.12", "O#4": "-0.16 0.02 0.17", "O#5": "-0.12 -0.01 0.06", "O#6": "0.09 -0.18 0.00"}, "changes_of_bonds_with_those_moves": {"C#2–O#4": -0.43, "C#2–O#5": -0.51, "O#1–C#2": 1.42, "O#1–O#6": -0.6}, "direction_of_C#2's_move": "48° from the c axis", "isotopes_in_r²SCAN": [{"change": "¹³C in place of ¹²C at C#2", "wavenumber_cm⁻¹": 1004, "shift_cm⁻¹": -20.9}, {"change": "¹⁸O in place of ¹⁶O at O#1", "wavenumber_cm⁻¹": 1017, "shift_cm⁻¹": -8.1}], "by_method_cm⁻¹": {"r²SCAN": 1025, "HSE06": 1134, "r²SCAN in the larger cell": 1031}, "methods'_range_as_%_of_their_mean": 10.1}, {"r²SCAN_wavenumber_cm⁻¹": 979, "degeneracy": 1, "lies": "12% above the host's phonon bands", "shares_of_its_kinetic_energy": {"O#1": 0.35, "O#6": 0.25, "C#2": 0.14, "O#5": 0.09, "O#3": 0.08, "O#4": 0.05}, "moves_for_a_longest_of_1": {"O#1": "0.60 -0.79 -0.11", "C#2": "0.22 -0.20 -0.66", "O#3": "-0.46 0.06 -0.07", "O#4": "-0.06 -0.21 0.31", "O#5": "-0.03 0.36 0.36", "O#6": "-0.33 0.78 0.02"}, "changes_of_bonds_with_those_moves": {"C#2–O#3": -0.2, "C#2–O#4": -0.62, "C#2–O#5": -1.05, "O#1–O#6": 1.81}, "direction_of_O#1's_move": "84° from the c axis", "isotopes_in_r²SCAN": [{"change": "¹³C in place of ¹²C at C#2", "wavenumber_cm⁻¹": 971, "shift_cm⁻¹": -8.4}, {"change": "¹⁸O in place of ¹⁶O at O#1", "wavenumber_cm⁻¹": 958, "shift_cm⁻¹": -21.1}, {"change": "¹⁸O in place of ¹⁶O at O#6", "wavenumber_cm⁻¹": 967, "shift_cm⁻¹": -12.4}]}, {"r²SCAN_wavenumber_cm⁻¹": 911, "degeneracy": 1, "lies": "4% above the host's phonon bands, but so near them that the longest longitudinal optical waves, which the cell lacks, may reach it", "shares_of_its_kinetic_energy": {"O#4": 0.28, "O#5": 0.2, "O#3": 0.18, "O#1": 0.15, "O#6": 0.11}, "moves_for_a_longest_of_1": {"O#1": "-0.09 -0.67 0.30", "C#2": "0.27 0.01 0.05", "O#3": "0.51 0.10 0.62", "O#4": "-0.11 0.90 -0.43", "O#5": "-0.27 -0.69 -0.40", "O#6": "-0.20 0.60 -0.09", "O#7": "0.01 0.06 0.00"}, "changes_of_bonds_with_those_moves": {"C#2–O#3": 0.53, "C#2–O#4": 0.98, "C#2–O#5": 0.84, "O#1–C#2": 0.39, "O#1–O#6": 1.19}, "isotopes_in_r²SCAN": [{"change": "¹⁸O in place of ¹⁶O at O#1", "wavenumber_cm⁻¹": 903, "shift_cm⁻¹": -8.4}]}], "light_atoms_in_r²SCAN": [{"atom": "C#2", "neighbours_Å": {"O#3": 1.371, "O#4": 1.395, "O#5": 1.398, "O#1": 1.431}, "principal_axes": [{"axis": "-0.52 0.70 -0.49", "force_constant_eV/Å²": 46.6, "own_wavenumber_cm⁻¹": 1028, "quartiles_cm⁻¹": [860, 1150, 1150]}, {"axis": "-0.58 -0.71 -0.39", "force_constant_eV/Å²": 40.8, "own_wavenumber_cm⁻¹": 962, "quartiles_cm⁻¹": [750, 1100, 1100]}, {"axis": "0.62 -0.08 -0.78", "force_constant_eV/Å²": 36.1, "own_wavenumber_cm⁻¹": 905, "quartiles_cm⁻¹": [790, 1030, 1030]}]}, {"atom": "O#1", "neighbours_Å": {"O#6": 1.426, "C#2": 1.431}, "angle_between_them_°": 113, "principal_axes": [{"axis": "0.68 -0.70 -0.22", "force_constant_eV/Å²": 38.4, "own_wavenumber_cm⁻¹": 808, "quartiles_cm⁻¹": [430, 980, 980]}, {"axis": "0.49 0.65 -0.58", "force_constant_eV/Å²": 28.8, "own_wavenumber_cm⁻¹": 700, "quartiles_cm⁻¹": [420, 750, 820]}, {"axis": "-0.55 -0.28 -0.79", "force_constant_eV/Å²": 7.71, "own_wavenumber_cm⁻¹": 362, "quartiles_cm⁻¹": [240, 280, 390]}]}], "bonds_by_method_Å": {"mean from C#2 to O#3, O#4 and O#5": {"r²SCAN": 1.388, "HSE06": 1.383, "PBEsol": 1.385, "RPBE": 1.393, "r²SCAN in the larger cell": 1.387}, "O#1–O#6": {"r²SCAN": 1.426, "HSE06": 1.399, "PBEsol": 1.412, "RPBE": 1.427, "r²SCAN in the larger cell": 1.427}}, "host_crystal": {"primitive_cell_Å": ["-4.7596 0.0000 0.0000", "2.3798 -4.1219 0.0000", "-2.3798 1.3740 4.3321"], "supercell_matrices": {"80 sites": [[-2, -2, 0], [-2, 0, 0], [0, 0, -2]]}}, "run_times": ["r²SCAN relaxation, force constants and local modes, in VASP, in the small cell (81 atoms): 2,897 s on 16 vCPUs (AMD EPYC).", "HSE06 relaxation and displacements, in VASP, in the small cell (81 atoms): 3,619 s on 32 vCPUs (AMD EPYC).", "PBEsol relaxation and displacements, in VASP, in the small cell (81 atoms): 597 s on 16 vCPUs (AMD EPYC).", "RPBE relaxation and displacements, in VASP, in the small cell (81 atoms): 779 s on 16 vCPUs (AMD EPYC).", "r²SCAN relaxation and displacements, in VASP, in the main cell (191 atoms): 4,641 s on 32 vCPUs (Intel Xeon).", "r²SCAN single point at another spin, in VASP, in the small cell (81 atoms): 113 s on 16 vCPUs (Intel Xeon)."]}